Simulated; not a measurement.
{"film": "amorphous Ga–Zn oxide (Ga:Zn = 1:5)", "defect": "one H in an oxygen vacancy", "series": "Single H atoms in oxygen vacancies in amorphous Ga–Zn oxide (Ga:Zn = 1:5), from site to site", "method": "Plane-wave PAW DFT in our DFT code, at the one k-point (¼, ¼, ¼) and at the film's own fixed lattice. r²SCAN found the structures, with the middle of a smooth cutoff at 330 eV in the searches and then at 540 eV. HSE06, DD-PBE0 and HISS are single points at those structures, at 510 eV. DD-PBE0 has 1/ε∞ = 0.288 of exact exchange, by the film's calculated ε∞, and HISS is a double range-separated hybrid. An even number of electrons was relaxed without spin, and then tested for a lower magnetic state in r²SCAN, but in the hybrids only at saddles with a narrow gap. \"HSE06, relaxed\" is no single point, but has each structure converged again in HSE06. At each charge DFT relaxed starting structures about the site, and for a full shell that stayed there a learned potential proposed more. The lowest form at the site was taken, which needn't be the lowest in the cell. Where hops were searched, it then settled, step by step, into any lower minimum that it reaches with its electrons kept, either over less than 0.2 eV or, if that minimum is no hop away, by a way no higher than its lowest hop. Values are for the settled form unless they say otherwise. Only forms with the H on metal were searched, and a hydroxyl beside trapped electrons may lie lower. Further electrons count as the defect's if a metal within 4.2 Å of the H has a good share of them, so their trap may be a new bond beside it. Some starts at −1 moved metals or an O by 1 to 3 Å to make room for one, and how fast such a form arises is unknown. The learned potential followed up only the first round of those starts, and only where that gave a new or lower form. A hop moves an O or H by over 1.5 Å to another site, or changes what an H is bonded to. It keeps any trapped electrons at every minimum and saddle on its way, and in r²SCAN has a barrier back of at least 0.15 eV. Its barrier is r²SCAN's highest saddle over the start, with no zero-point energy or correction for images. Where it has several, those within 0.1 eV of that one were tested too, and some lower ones, as where its prefactor is large. Its rate adds the waiting time over any of them that lengthens the wait by a quarter or more in some method. An untested one may still be the slowest. A rate is along that one way, and counts no time in any minimum but the start. A hop's end may fall further. A single hop may be undone, so these aren't the activation energies of diffusion. Climbing-image nudged elastic bands (NEBs) ran towards the likeliest neighbouring minima. A saddle was sought at each hump, and any that converged was relaxed down both sides, until saddles, or NEBs with no hump, joined the two ends, or a few rounds had run. The lowest hops found are given, with each sort of end in turn. Rates are from harmonic transition-state theory with quantum modes and no thermal expansion, times Skodje and Truhlar's tunnelling factor for a parabolic barrier. A prefactor is one saddle's rate divided by exp(−barrier/kT), so it includes the zero-point energy, which the barrier leaves out. Every method's rate has r²SCAN's prefactor, in which any other mode within 15 cm⁻¹ of zero counts as 15. The modes are the whole cell's, at the lower cutoff. Structures and charges are r²SCAN's. In, Ga and Zn count as bonded to O within 2.65, 2.35 and 2.5 Å, and to H within 2.45, 2.2 and 2.25. A bond to O is broken or made if it passes that by 0.15 Å on both sides. Coordinates are in Å from the O, the vacant site, the H or the middle of two H.", "film's_making": "The film is modelled by 7 cubic, periodic and stoichiometric cells of 150 atoms, with no surface and no hydrogen of their own. A learned potential cooled each from a melt, at 30 K/ps from 1,900 to 700 K, at no pressure. Most compositions were cooled more slowly, but those like this one then tend to crystallise. 1 more of this film's cells was dropped for beginning to crystallise. r²SCAN relaxed the cells to zero pressure, though a cube keeps a shear stress of about 1 GPa, and aged them: it put a vacancy (neutral, and +2) or a proton at each O, or a hydride beside each metal atom, relaxed, undid that and relaxed again, and kept any form that was over 0.04 eV lower with no O–O or metal–metal bond. A wider search can still find lower ones. A sputtered or ALD film isn't made so, and its structure may differ.", "known_errors": "At 34 sites r²SCAN's search was repeated with twice the effort and another seed. Of their 50 lowest barriers, 37 stayed within 0.05 eV. The rest moved by a median of 24%, and three several-fold, mostly as the defect began in another form. At the full cutoff and with opposite finite differences, 12 hops' r²SCAN prefactors moved by 0.08 of a decade (root mean square; 20%), but the harmonic approximation itself wasn't tested. Converged again in cells eight times as large, in r²SCAN at the lower cutoff, 61 barriers moved by 0.10 eV (root mean square; 12% of their mean), and most where the defect rearranges the film widely. Nine more had saddles whose filled level lay over r²SCAN's conduction edge or within 0.3 eV of it, and at least four of those ionised. Even with their electrons kept at the defect, the nine fell by 25% on average (17% in HSE06 at those structures), and two by over 75%. At the same structures, 31 r²SCAN barriers differed in VASP by 0.05 eV (root mean square; 6%). Against the RPA at the same structures, 36 barriers of defects with H were on average 12% lower in r²SCAN, and 7 to 8% in HSE06 and DD-PBE0, while HISS's scattered by 12%. For 24 of bare vacancies, the root mean square difference was 5% in HSE06 and DD-PBE0, 10% in r²SCAN and 14% in HISS.", "lab_check": "We found no measured barrier or rate that is known to be this defect's, so these values are unchecked. Models of films' anneals and transistors' drift that were built on like calculations have missed their tests against measurements.", "cell": {"atoms": "Ga12 Zn60 O78", "side_Å": 12.43, "film's_density_g/cm³": 5.27}, "site": "cell 2, site 83 (GaZn2), an O that was chosen at random, apart from its cell's others", "charges": [{"charge": "+1", "start": {"vacant_O_site_in_the_perfect_film": {"its_metals_(and_how_many_O_each_has)": "Ga at 1.83 Å (4 O), Zn at 1.93 Å (4 O), Zn at 2.00 Å (4 O)", "Bader_charge_e": -1.3, "electron's_potential_energy_over_the_mean_at_O_eV": 0.56}, "hydrogen_is": "H on metal", "hydrogen": [{"nearest_O_Å": 2.725, "its_metals": "Ga at 1.64 Å (3 O), Zn at 1.79 Å (3 O)", "Bader_charge_e": -0.44}]}, "search": "36 relaxations at neighbouring places, 19 NEBs and 21 saddles", "hops": [{"hop": "from H on metal to a hydroxyl", "saddles_on_the_way": 2, "H_moves_Å": [2.14], "film's_change": {"furthest_move": "O by 1.05 Å", "move_over_0.5_Å": "5 O and 1 Zn", "bonds_broken": "6 Zn–O", "bonds_made": "2 Zn–O"}, "saddle": {"its_unstable_mode_moves_most": "H", "hydrogen": [{"nearest_O_Å": 1.563, "its_metals": "Ga at 1.81 Å (3 O), Zn at 2.03 Å (3 O)", "Bader_charge_e": -0.05}], "atoms_within_3.5_Å_of_the_moving_H_xyz": "H 0.00 0.00 0.00; O -1.36 0.77 -0.07; Ga 1.58 0.01 -0.88; Zn 0.30 -1.96 0.47; O -1.19 -2.12 -0.83; Ga -1.89 1.13 1.65; O 2.04 1.82 -0.41; O 1.09 -0.02 -2.67; O -0.34 1.80 2.42; Zn -1.59 2.47 -0.94; Zn -2.73 -1.58 0.23; O -2.47 -0.63 2.05; Zn -1.63 -1.53 -2.68", "imaginary_wavenumber_cm⁻¹": 1134}, "end": {"hydrogen_is": "a hydroxyl", "hydrogen": [{"nearest_O_Å": 0.97, "next_O_Å": 2.43, "between_those_O_Å": 3.15, "nearest_O's_metals": "Ga at 1.88 Å (4 O), Zn at 1.98 Å (4 O)", "Bader_charge_e": 0.58}], "trapped_electrons": {"of_the_highest_filled_level": "Ga with 3 O has 21% (and gains 0.75 e), Zn with 3 O has 16% (and gains 0.37 e)", "closest_of_those_metals": "Ga–Zn at 2.54 Å, against 3.12 in the perfect film"}}, "end_over_the_start_eV": {"r²SCAN": -0.15, "HSE06": -0.21, "DD-PBE0": -0.18, "HISS": -0.1, "HSE06, relaxed": -0.22}, "barrier_eV": {"r²SCAN": 1.11, "HSE06": 1.16, "DD-PBE0": 1.22, "HISS": 1.34, "HSE06, relaxed": 1.16}, "barrier's_range_across_methods": {"eV": 0.23, "percent_of_their_mean": 19}, "zero-point_change_eV": -0.08, "rates": {"100 °C": {"prefactor_THz": 840.0, "log10_of_the_rate_per_second": {"r²SCAN": -0.1, "HSE06": -0.7, "DD-PBE0": -1.5, "HISS": -3.2, "HSE06, relaxed": -0.7}, "range_in_decades": 3.1, "H's_rate_over_D's": 3.3}, "250 °C": {"prefactor_THz": 330.0, "log10_of_the_rate_per_second": {"r²SCAN": 3.8, "HSE06": 3.4, "DD-PBE0": 2.8, "HISS": 1.6, "HSE06, relaxed": 3.4}, "range_in_decades": 2.2, "H's_rate_over_D's": 2.1}, "400 °C": {"prefactor_THz": 230.0, "log10_of_the_rate_per_second": {"r²SCAN": 6.0, "HSE06": 5.7, "DD-PBE0": 5.3, "HISS": 4.3, "HSE06, relaxed": 5.7}, "range_in_decades": 1.7, "H's_rate_over_D's": 1.8}}}, {"hop": "from H on metal to a hydroxyl", "saddles_on_the_way": 2, "H_moves_Å": [1.99], "film's_change": {"furthest_move": "O by 1.01 Å", "move_over_0.5_Å": "3 O and 1 Zn", "bonds_broken": "4 Zn–O", "bonds_made": "2 Zn–O"}, "saddle": {"its_unstable_mode_moves_most": "H", "hydrogen": [{"nearest_O_Å": 1.491, "its_metals": "Zn at 1.83 Å (3 O), Ga at 1.86 Å (3 O)", "Bader_charge_e": -0.05}], "atoms_within_3.5_Å_of_the_moving_H_xyz": "H 0.00 0.00 0.00; O -1.19 -0.81 -0.40; Zn 0.69 -0.93 1.42; Ga 1.50 0.99 -0.46; O 1.08 1.12 -2.27; Zn -1.76 -0.36 -2.28; O 1.77 -2.28 0.47; Zn -2.80 -0.55 0.68; Zn -1.48 -2.77 -0.41; O 3.23 0.29 -0.59; O -0.34 -1.69 2.87; O 1.89 2.82 0.07; O -2.58 2.32 0.24", "imaginary_wavenumber_cm⁻¹": 1173}, "end": {"hydrogen_is": "a hydroxyl", "hydrogen": [{"nearest_O_Å": 0.974, "next_O_Å": 2.74, "between_those_O_Å": 3.41, "nearest_O's_metals": "Zn at 2.00 Å (4 O), Zn at 2.03 Å (4 O), Zn at 2.07 Å (4 O)", "Bader_charge_e": 0.55}], "trapped_electrons": {"of_the_highest_filled_level": "Ga with 3 O has 21% (and gains 0.71 e), Zn with 3 O has 18% (and gains 0.45 e)", "closest_of_those_metals": "Ga–Zn at 2.57 Å, against 3.12 in the perfect film"}}, "end_over_the_start_eV": {"r²SCAN": 0.15, "HSE06": 0.09, "DD-PBE0": 0.11, "HISS": 0.19, "HSE06, relaxed": 0.09}, "barrier_eV": {"r²SCAN": 1.2, "HSE06": 1.25, "DD-PBE0": 1.29, "HISS": 1.43, "HSE06, relaxed": 1.25}, "barrier's_range_across_methods": {"eV": 0.23, "percent_of_their_mean": 18}, "zero-point_change_eV": -0.07, "rates": {"100 °C": {"prefactor_THz": 320.0, "log10_of_the_rate_per_second": {"r²SCAN": -1.7, "HSE06": -2.3, "DD-PBE0": -3.0, "HISS": -4.8, "HSE06, relaxed": -2.3}, "range_in_decades": 3.1, "H's_rate_over_D's": 3.4}, "250 °C": {"prefactor_THz": 120.0, "log10_of_the_rate_per_second": {"r²SCAN": 2.5, "HSE06": 2.1, "DD-PBE0": 1.6, "HISS": 0.3, "HSE06, relaxed": 2.1}, "range_in_decades": 2.2, "H's_rate_over_D's": 2.1}, "400 °C": {"prefactor_THz": 84.0, "log10_of_the_rate_per_second": {"r²SCAN": 4.9, "HSE06": 4.6, "DD-PBE0": 4.2, "HISS": 3.2, "HSE06, relaxed": 4.6}, "range_in_decades": 1.7, "H's_rate_over_D's": 1.8}}}, {"hop": "H moves among the metals", "saddles_on_the_way": 2, "H_moves_Å": [3.71], "film's_change": {"furthest_move": "Zn by 1.14 Å", "move_over_0.5_Å": "2 Zn, 6 O and 1 Ga", "bonds_broken": "3 Zn–O", "bonds_made": "3 Zn–O"}, "saddle": {"its_unstable_mode_moves_most": "H", "hydrogen": [{"nearest_O_Å": 2.309, "its_metals": "Zn at 1.56 Å (3 O), Zn at 2.10 Å (4 O)", "Bader_charge_e": -0.4}], "atoms_within_3.5_Å_of_the_moving_H_xyz": "H 0.00 0.00 0.00; Zn 0.00 1.51 0.41; Zn 0.06 -2.06 -0.42; O 0.23 -0.98 -2.08; O -0.74 -1.74 1.34; Ga -0.93 0.36 -2.12; Zn -1.25 -0.21 2.27; O -1.03 1.97 -1.36; O -0.17 1.40 2.38; O 1.09 3.09 0.13; O 2.00 -2.62 -0.41; Zn 3.20 -0.97 0.05; O 3.25 0.92 -0.40"}, "end": {"hydrogen_is": "H on metal", "hydrogen": [{"nearest_O_Å": 2.592, "its_metals": "Zn at 1.62 Å (3 O), Zn at 1.92 Å (4 O)", "Bader_charge_e": -0.41}]}, "end_over_the_start_eV": {"r²SCAN": 1.42, "HSE06": 1.49, "DD-PBE0": 1.51, "HISS": 1.61, "HSE06, relaxed": 1.49}, "barrier_eV": {"r²SCAN": 1.73, "HSE06": 1.76, "DD-PBE0": 1.76, "HISS": 1.78, "HSE06, relaxed": 1.74}, "barrier's_range_across_methods": {"eV": 0.05, "percent_of_their_mean": 3}, "notes": ["It has no rates, as the start or the saddle has another imaginary mode, or the saddle none."]}]}], "note_on_the_runs": "A run of rough relaxations has up to four, with the time of all and the steps of the longest.", "run_times": ["rough r²SCAN relaxations of a search, in our DFT code, 9 runs (150 atoms): 405 to 796 s each on 4 vCPUs (AMD EPYC, Intel Xeon).", "rough r²SCAN bands, with their saddles and descents, in our DFT code, 15 runs (150 atoms): 302 to 3,714 s each on 8 vCPUs (AMD EPYC, Intel Xeon).", "rough r²SCAN bands, with their saddles and descents, in our DFT code, 4 runs (150 atoms): 292 to 743 s each on 4 vCPUs (AMD EPYC, Intel Xeon).", "r²SCAN saddle search and single point, in our DFT code, 3 runs (150 atoms): 136 to 197 s each on 8 vCPUs (AMD EPYC).", "single points in HSE06, DD-PBE0, HISS, with the search for lower states, in our DFT code, 6 runs (150 atoms): 38 to 57 s each on one H100.", "HSE06 saddle search and single point, in our DFT code, 3 runs (150 atoms): 25 to 39 s each on one H100.", "r²SCAN relaxation and single point, in our DFT code, 3 runs (150 atoms): 130 to 149 s each on 8 vCPUs (AMD EPYC).", "HSE06 relaxation and single point, in our DFT code, 3 runs (150 atoms): 23 to 39 s each on one H100.", "the whole cell's rough r²SCAN force constants, by finite differences, in our DFT code, 4 runs (150 atoms): 139 to 152 s each on one H100."]}